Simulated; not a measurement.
{"formula": "KRaBiTeO6", "space_group": "P4/nmm", "property": "Bader charges", "method": {"name": "r²SCAN, with Bader's analysis of the density", "program": "our DFT code", "known_error": "In our tests on over 100 crystals, our DFT code's and VASP's mean charges of an element differed by 0.01 e in the median, and by about 0.3 e at most, in perchlorates, where our DFT code's match a calculation with all the electrons."}, "notes": ["A Bader charge is not an oxidation state: in a salt it's usually smaller, and in an alloy it also counts how the atoms share the space.", "Our own script averages the atoms' charges, and gives any maximum of the density on a bond between two like atoms of a non-metal or metalloid to those atoms.", "The values leave out spin–orbit coupling.", "The remaining notes are on the crystal's structure and ground state.", "Nearly all the compounds of Ra from which the hull is built are copies of like elements' compounds, so a missing competing phase is likelier than usual.", "With spin–orbit coupling a gap in r²SCAN is usually too narrow, so it needn't be nearer the real one than the gap without."], "values": {"mean_charges_e": {"K": 0.86, "Ra": 1.64, "Bi": 2.07, "Te": 3.37, "O": -1.32}, "mean_basin_volumes_Å3": {"K": 18.3, "Ra": 25.4, "Bi": 16.7, "Te": 8.6, "O": 14.4}}, "structure": {"origin_choice": 2, "cell": {"a": 6.015, "c": 8.588}, "sites": [["K", "2a", 0.75, 0.25, 0], ["Ra", "2b", 0.75, 0.25, 0.5], ["Bi", "2c", 0.25, 0.25, 0.2295], ["Te", "2c", 0.25, 0.25, 0.7509], ["O", "2c", 0.25, 0.25, 0.5234], ["O", "2c", 0.25, 0.25, 0.9756], ["O", "8j", 0.0216, 0.0216, 0.7462]], "relaxed_in": "r²SCAN", "starting_structure": "a guess, made by putting other elements into another crystal's structure, with its cell estimated from like compounds, by learned potentials and a fit to DFT's volumes"}, "ground_state": {"method": "r²SCAN", "program": "our DFT code", "energy_above_hull_meV_per_atom": 0, "magnetic_order": "none"}, "notes_on_the_results": {"notes": ["The remaining notes are on the crystal's structure and ground state.", "The crystal's relaxation began in space group P2_1/m with 20 atoms in the primitive cell, and ended within 0.03 Å of the higher symmetry of space group P4/nmm.", "Without spin–orbit coupling, a wide gap in r²SCAN of an oxide of Bi is typically within about 10% of the measured edge of absorption."]}, "run_times": {"this_property": ["Our DFT code, r²SCAN single point with Bader charges (20 atoms, 108 k-points): 22 s on 16 vCPUs (Intel Xeon)."]}}